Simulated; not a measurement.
{"formula": "Fr5AuPoO2", "space_group": "P4/mmm", "property": "effective masses", "method": {"name": "r²SCAN+rVV10 without spin–orbit coupling or phonons, as the bare bands' conductivity masses, averaged over each edge's carriers at 300 K", "program": "The DFT code and BoltzTraP2 26.3.1"}, "notes": ["A carrier's mass is the harmonic mean over directions.", "The distance to the next band is the least at one k-point, among the states within 0.1 eV of the edge.", "Spin–orbit coupling on its heavy atoms can change the masses markedly.", "The remaining notes are on the crystal's structure and ground state.", "Nearly all the compounds of Fr and Po from which the hull is built are copies of like elements' compounds, so a missing competing phase is likelier than usual."], "caution": "Some of these results are doubtful; see the notes after them.", "values": {"electron_mass_mₑ": 0.42, "electron_masses_by_direction_mₑ": {"in the ab plane": 0.47, "along c": 0.34}, "electron_density_of_states_mass_mₑ": 0.4, "effective_density_of_conduction_states_at_300_K_per_cm3": 6.4e+18, "conduction_bottom_at": "Γ", "distance_to_the_next_conduction_band_eV": 1.27, "hole_mass_mₑ": 2.1, "hole_masses_by_direction_mₑ": {"in the ab plane": 1.5, "along c": 20}, "hole_density_of_states_mass_mₑ": 7.7, "effective_density_of_valence_states_at_300_K_per_cm3": 5.4e+20, "valence_top_at": "Z", "distance_to_the_next_valence_band_eV": 0.0}, "structure": {"cell": {"a": 6.083, "c": 9.88}, "sites": [["Fr", "1a", 0, 0, 0], ["Fr", "4i", 0, 0.5, 0.2759], ["Au", "1b", 0, 0, 0.5], ["Po", "1c", 0.5, 0.5, 0], ["O", "2g", 0, 0, 0.2971]], "relaxed_in": "r²SCAN+rVV10", "starting_structure": "a guess, made by putting other elements into another crystal's structure, with its cell estimated from like compounds, by learned potentials and a fit to DFT's volumes"}, "ground_state": {"method": "r²SCAN+rVV10", "program": "dft", "energy_above_hull_meV_per_atom": 0, "magnetic_order": "none"}, "notes_on_the_results": {"notes": ["Two bands meet at the valence top, to within 5 meV.", "The gap of these bands, 0.75 eV, is well under HSE06's with spin–orbit coupling, 1.47, so their edges may be other states than the real ones, or have other shapes.", "The remaining notes are on the crystal's structure and ground state.", "In our tests on compounds of Rh, Ir, Pd, Pt or Au with oxygen or a halogen, so narrow a gap in r²SCAN+rVV10 was typically 45 to 65% narrower than HSE06's, which may itself be too wide."], "on_the_method": {"known_error": "These bands' gap is far from HSE06's, which our tests don't cover, and a light band's mass can then be off by a factor of two or more."}}, "run_times": {"this_property": ["r²SCAN+rVV10 single point with band energies, 2 runs (9 atoms, 64 k-points): 46 s (bands at 1 k-point) and 54 s (bands at 24 k-points) on 4 vCPUs (Intel Xeon).", "r²SCAN+rVV10 single point with band energies, 5 runs (9 atoms, 64 k-points): from 13 s (bands at 112 k-points) to 80 s (bands at 320 k-points) on 16 vCPUs, summing to 2.6 min.", "BoltzTraP2, band interpolation and Boltzmann transport (9 atoms, 3 bands, 387 irreducible k-points): 7 s on 4 vCPUs (Intel Xeon).", "Together these used 48 vCPU-minutes."]}}